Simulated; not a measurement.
{"material": "amorphous Si₈₉Y₁₁ oxide", "family": "silicate, aluminate and oxynitride glasses", "design": {"Al": 0, "Mg": 0, "Sr": 0, "La": 0, "Y": 11, "Sc": 0, "Ta": 0, "Ti": 0, "nitrogen": 0}, "nominal_atomic_percent": {"Si": 30.22, "Y": 3.73, "O": 66.04}, "method": "One small cell of this glass, which a learned potential quenched from the melt. r²SCAN in the DFT code relaxed the atoms without spin, in a cell whose volume the potential had set, and HSE06 was run on the result. A gap lies between a cell's highest filled and lowest empty levels at Γ, so tail and defect states count. The formation energy is from the elements' crystals and O₂ and N₂ molecules, with no correction. The quench is many orders of magnitude faster than any real melt's, and the glass has no hydrogen or pores, so a deposited film may be denser or lighter. This composition may crystallise or unmix when it is really melted.", "check_against_measurements": "None of these values has been checked against measurements.", "atoms_in_the_cell": {"O": 54, "Si": 24, "Y": 4}, "shows_crystalline_order": false, "formation_energy_ev_per_atom": -3.031, "r2scan_gap_ev": 4.284, "hse06_gap_ev": 5.394, "relaxation": {"converged": true, "steps": 9, "energy_change_ev": -0.169, "largest_force_left_ev_per_angstrom": 0.023}, "structure_from_the_learned_potential": {"cubic_cell_side_angstrom": 10.74, "positions_angstrom": {"O": [[0.02, 9.478, 9.208], [1.567, 4.665, 1.292], [3.8, 7.174, 10.305], [10.659, 3.413, 7.932], [3.424, 6.507, 2.36], [6.013, 6.215, 2.929], [6.382, 9.025, 6.328], [1.87, 10.311, 1.874], [8.814, 8.91, 5.358], [6.117, 8.375, 1.528], [5.11, 3.075, 8.153], [10.425, 9.246, 3.355], [3.765, 6.556, 7.657], [4.181, 4.298, 3.263], [10.594, 0.985, 2.438], [4.261, 6.394, 4.949], [6.084, 6.827, 8.873], [4.756, 10.063, 0.183], [8.434, 10.179, 10.381], [10.02, 3.503, 2.038], [6.692, 1.358, 9.618], [10.024, 5.326, 0.112], [3.485, 1.687, 2.844], [1.441, 5.492, 3.747], [0.465, 5.06, 6.066], [4.226, 10.367, 5.692], [8.114, 5.362, 9.119], [8.018, 7.037, 7.059], [1.113, 1.13, 8.661], [1.996, 9.905, 7.273], [4.223, 9.827, 2.665], [0.394, 2.911, 10.474], [6.225, 0.853, 7.068], [8.526, 1.78, 0.806], [6.553, 0.255, 2.0], [1.147, 7.262, 1.668], [9.28, 1.55, 9.079], [8.358, 1.757, 3.363], [6.458, 4.996, 6.914], [4.242, 0.746, 8.705], [7.691, 6.286, 0.912], [8.166, 7.869, 2.998], [2.475, 9.879, 9.84], [9.093, 7.662, 9.929], [4.508, 8.878, 8.478], [10.033, 6.79, 4.427], [8.48, 9.413, 7.924], [1.874, 10.736, 4.164], [6.611, 0.19, 4.582], [2.452, 3.584, 7.237], [4.1, 2.616, 5.276], [1.564, 7.477, 5.549], [5.904, 2.423, 3.327], [0.913, 2.312, 5.703]], "Si": [[4.065, 10.09, 9.46], [3.015, 0.165, 2.958], [9.385, 2.024, 2.155], [7.035, 7.15, 2.099], [4.533, 7.236, 8.904], [1.318, 10.237, 8.68], [8.185, 1.041, 10.159], [0.928, 3.621, 6.653], [8.72, 6.157, 10.398], [9.367, 8.187, 4.026], [1.824, 5.945, 2.265], [4.394, 2.781, 3.714], [9.177, 9.152, 9.359], [10.72, 2.276, 9.047], [7.15, 5.97, 7.94], [0.716, 6.245, 5.002], [0.624, 10.472, 3.024], [5.821, 10.519, 5.926], [6.877, 1.158, 3.341], [4.516, 5.882, 3.456], [5.645, 1.627, 8.389], [5.528, 9.846, 1.608], [7.927, 8.577, 6.657], [0.119, 4.125, 0.779]], "Y": [[4.388, 4.515, 6.706], [2.792, 8.343, 0.976], [3.386, 8.224, 6.204], [2.654, 1.271, 6.395]]}}, "structure_relaxed_by_dft": {"cubic_cell_side_angstrom": 10.74, "positions_angstrom": {"O": [[0.044, 9.498, 9.262], [1.552, 4.648, 1.28], [3.844, 7.199, 10.304], [10.642, 3.429, 7.934], [3.379, 6.506, 2.353], [5.985, 6.226, 2.917], [6.431, 9.051, 6.347], [1.857, 10.271, 1.899], [8.84, 8.916, 5.347], [6.122, 8.383, 1.52], [5.142, 3.097, 8.173], [10.436, 9.218, 3.356], [3.817, 6.591, 7.669], [4.158, 4.287, 3.219], [10.597, 0.97, 2.453], [4.231, 6.353, 4.934], [6.147, 6.898, 8.89], [4.754, 10.071, 0.195], [8.425, 10.162, 10.371], [10.023, 3.48, 2.048], [6.714, 1.365, 9.626], [10.005, 5.313, 0.146], [3.524, 1.644, 2.84], [1.412, 5.47, 3.731], [0.478, 5.073, 6.075], [4.235, 10.326, 5.708], [8.123, 5.364, 9.116], [8.067, 7.042, 7.057], [1.111, 1.144, 8.639], [1.993, 9.909, 7.28], [4.205, 9.781, 2.663], [0.364, 2.892, 10.477], [6.215, 0.864, 7.084], [8.55, 1.741, 0.807], [6.515, 0.27, 2.025], [1.111, 7.233, 1.62], [9.296, 1.52, 9.073], [8.364, 1.731, 3.369], [6.431, 5.067, 6.93], [4.262, 0.783, 8.747], [7.683, 6.301, 0.901], [8.151, 7.866, 3.004], [2.487, 9.892, 9.839], [9.13, 7.655, 9.94], [4.541, 8.916, 8.482], [10.02, 6.756, 4.399], [8.55, 9.414, 7.915], [1.872, 0.022, 4.167], [6.58, 0.219, 4.594], [2.426, 3.538, 7.199], [4.088, 2.617, 5.257], [1.549, 7.484, 5.489], [5.929, 2.474, 3.328], [0.836, 2.309, 5.702]], "Si": [[4.078, 10.114, 9.459], [3.017, 0.139, 2.958], [9.388, 2.007, 2.161], [7.024, 7.148, 2.097], [4.59, 7.28, 8.909], [1.326, 10.257, 8.684], [8.202, 1.025, 10.147], [0.897, 3.618, 6.645], [8.72, 6.151, 10.393], [9.365, 8.162, 4.026], [1.792, 5.926, 2.25], [4.395, 2.776, 3.702], [9.2, 9.145, 9.365], [10.714, 2.285, 9.031], [7.169, 5.999, 7.943], [0.704, 6.23, 4.986], [0.623, 10.458, 3.045], [5.821, 10.522, 5.953], [6.861, 1.179, 3.355], [4.483, 5.87, 3.432], [5.66, 1.65, 8.402], [5.517, 9.845, 1.609], [7.963, 8.581, 6.661], [0.11, 4.103, 0.781]], "Y": [[4.384, 4.529, 6.733], [2.747, 8.311, 0.934], [3.362, 8.198, 6.204], [2.595, 1.322, 6.394]]}}, "run_times": ["a learned potential's quench at 7 K/ps in LAMMPS, 4 melts to a run, 4 runs (398 to 400 atoms): 2,809 to 2,851 s each on 4 vCPUs (AMD EPYC).", "a learned potential's quench of 6 small cells in LAMMPS (80 atoms): 193 s on 4 vCPUs (AMD EPYC).", "r²SCAN relaxation, 6 runs (80 to 82 atoms): 25 to 94 s each on 16 vCPUs (AMD EPYC, Intel Xeon).", "r²SCAN single point, 6 runs (80 to 82 atoms): 5 to 9 s each on 16 vCPUs (AMD EPYC).", "HSE06 single point, 6 runs (80 to 82 atoms): 9 to 33 s each on 16 vCPUs (AMD EPYC, Intel Xeon)."]}